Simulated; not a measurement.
{"property": "ideal biaxial strength", "host": "CdTe", "host_structure": "zinc-blende", "load": "biaxial tension in (1 1 1)", "series": ["Ideal strengths of zinc-blende CdTe", "The ideal strength of zinc-blende crystals in biaxial tension in (1 1 1)"], "definition": "The crystal is stretched equally along x and y, in (1 1 1), as in a strained film. It is free along the normal, and its atoms relax. The stress is the mean of xx and yy. The x axis is along [1 -1 0]. The ideal strength is the first peak of the true stress against the engineering strain, along a path that keeps the cell's periodicity and the symmetry that the load leaves. It is an upper bound for a crystal with no defects, and real ones usually fail far below it.", "method": "r²SCAN, PBEsol and RPBE each relaxed the crystal and followed its own path, in VASP 6.6.1 (a patched build), in a cell of 2 atoms with 3,456 k-points and Gaussian smearing of 0.1 eV. All values are from plane waves to 600 eV and the PAW datasets Cd_GW and Te (but Te_GW in HSE06). Stresses were corrected for the basis's Pulay stress. An optimiser of ours relaxed whatever the load's symmetry leaves free, until what was left should change the stress by about 1% or 0.02 GPa, though a point, even the peak, can be some 6% high where the crystal is about to give way. The highest point was then nudged, within that symmetry, and relaxed again more tightly. A fall of under 2% or 0.03 GPa isn't counted as a peak. The peak is the highest calculated point, so its strain can be off by half a step, and its stress can be about 2% low. HSE06 is a single point at r²SCAN's peak, on 108 k-points. Its stress is the slope of its energy along that path, with r²SCAN's change to the finer mesh added, so it only estimates its own peak. The runs had no spin. r²SCAN's path was tested near its highest stress, and further back if it was unstable there. The test took the phonons by finite displacements (Phonopy), at the 16 wavevectors of a supercell of 32 atoms with 28 k-points, and long waves in every direction from the elastic constants under that stress. It misses instabilities at other wavevectors, and any that has healed by that strain. Wavevectors are in the conventional cell's reciprocal vectors. Gaps are those on the k-mesh. There is no spin–orbit coupling, zero-point motion or temperature.", "known_errors": "Values of this sort haven't been checked against measurements. In a sample of cases, a finer k-mesh with less smearing moved most peaks by under 1%, but several metals' by up to 7%. Where a curve pauses, the mesh can also decide whether that pause counts as the first peak, and so change the value severalfold. Single points in a second code, our DFT code, on the same structures gave most peak stresses within 2%, and all over 1 GPa within 6%. Where PBEsol's peak was estimated in the same way as HSE06's, as a test, it missed that functional's own by 1% at the median, but by over 10% in a few cases.", "peak_stress_GPa": {"r2SCAN": 6.71, "PBEsol": 6.87, "RPBE": 4.76, "HSE06": 6.62}, "agreement": "The methods span 2.11 GPa, or 34% of their mean size.", "strain_at_the_peak_percent": {"r2SCAN": 20.0, "PBEsol": 20.0, "RPBE": 18.0}, "how_the_path_ends": {"r2SCAN, PBEsol and RPBE": "The stress passes through a smooth peak."}, "earlier_instability": "In r²SCAN the path becomes unstable at about 14.3% strain and 6.28 GPa, which is 94% of its highest stress, by a soft phonon at q = (1, 0, 0). Beyond that the crystal would leave this path. It may fail there, or turn into a less symmetric form that carries more, which wasn't followed.", "peak_stress_over_modulus_under_this_load_r2SCAN": 0.093, "unstrained_crystal": {"space_group": "F-43m (216)", "conventional_cell_to_which_the_indices_refer": {"r2SCAN": {"a_ang": 6.554}, "PBEsol": {"a_ang": 6.489}, "RPBE": {"a_ang": 6.717}}, "modulus_under_this_load_from_the_elastic_constants_r2SCAN_GPa": 72, "the_same_from_a_parabola_through_the_path's_first_three_points_r2SCAN_GPa": 73, "structure_r2SCAN": {"cell_ang": [[-2.317, -1.338, 3.784], [2.317, -1.338, 3.784], [0.0, 2.675, 3.784]], "atoms_ang": ["Cd 0.000 0.000 0.000", "Te 0.000 0.000 2.838"]}}, "path_r2SCAN": {"columns": ["strain_percent", "stress_GPa", "energy_meV_per_atom", "volume_change_percent", "strain_along_z_percent", "the_Cd–Te_bond_that_stretches_most_ang", "gap_eV"], "rows": ["0.0 | 0.0 | 0.0 | 0.0 | 0.0 | 2.838 | 1.16", "0.8 | 0.57 | 1.0 | 0.9 | -0.7 | 2.849 | 1.08", "2.0 | 1.37 | 6.2 | 2.4 | -1.6 | 2.867 | 0.98", "4.0 | 2.61 | 23.9 | 4.8 | -3.1 | 2.901 | 0.85", "6.0 | 3.69 | 52.0 | 7.4 | -4.5 | 2.939 | 0.77", "8.0 | 4.58 | 89.1 | 10.0 | -5.7 | 2.98 | 0.74", "10.0 | 5.3 | 133.5 | 12.7 | -6.9 | 3.023 | 0.74", "12.0 | 5.85 | 183.9 | 15.5 | -7.9 | 3.069 | 0.77", "14.0 | 6.25 | 239.0 | 18.5 | -8.8 | 3.116 | 0.8", "16.0 | 6.51 | 297.5 | 21.6 | -9.6 | 3.164 | 0.81", "18.0 | 6.66 | 358.4 | 24.7 | -10.4 | 3.214 | 0.82", "20.0 | 6.71 | 420.8 | 28.0 | -11.1 | 3.264 | 0.82", "22.0 | 6.68 | 483.8 | 31.3 | -11.8 | 3.314 | 0.82", "24.0 | 6.58 | 546.8 | 34.8 | -12.4 | 3.365 | 0.79", "26.0 | 6.44 | 609.2 | 38.2 | -12.9 | 3.416 | 0.74"]}, "tests_of_stability_r2SCAN": {"columns": ["strain_percent", "lowest_phonon", "stiffness_of_the_softest_long_wave_GPa"], "rows": ["10.0 | 0.97 THz at q = (0.5, 0.5, 0) | 6.6", "14.0 | 0.30 THz at q = (1, 0, 0) | 3.0", "16.0 | 0.89i THz at q = (0, 0.5, -0.5) | -6.6"]}, "path_PBEsol_strain_percent_and_stress_GPa": "0.0 0.0; 0.8 0.57; 2.0 1.39; 4.0 2.64; 6.0 3.74; 8.0 4.66; 10.0 5.39; 12.0 5.96; 14.0 6.38; 16.0 6.66; 18.0 6.81; 20.0 6.87; 22.0 6.84; 24.0 6.75; 26.0 6.6", "path_RPBE_strain_percent_and_stress_GPa": "0.0 0.0; 0.8 0.47; 2.0 1.11; 4.0 2.07; 6.0 2.87; 8.0 3.5; 10.0 3.99; 12.0 4.34; 14.0 4.57; 16.0 4.71; 18.0 4.76; 20.0 4.75; 22.0 4.67; 24.0 4.56", "at_the_highest_stress_r2SCAN": {"space_group": "R3m (160)", "stresses_xx_yy_zz_yz_xz_xy_GPa_tension_positive": [6.71, 6.71, -0.01, 0.0, 0.0, 0.0], "bonds_in_the_cell_with_their_lengths_unstrained_and_here_ang": ["3 Cd–Te: 2.84 to 3.26", "1 Cd–Te: 2.84 to 2.78"], "structure": {"cell_ang": [[-2.78, -1.605, 3.363], [2.78, -1.605, 3.363], [0.0, 3.211, 3.363]], "atoms_ang": ["Cd 0.000 0.000 -0.128", "Te 0.000 0.000 2.650"]}}, "gaps_there_on_HSE06's_mesh_eV": {"HSE06": 1.07, "r2SCAN": 0.85}, "run_times": ["r²SCAN relaxation of the crystal, in VASP (2 atoms): 207 s on 16 vCPUs (AMD EPYC).", "r²SCAN relaxations along the path, in VASP (2 atoms): 822 s on 16 vCPUs (AMD EPYC).", "HSE06 single point at the peak, in VASP (2 atoms): 114 s on 32 vCPUs (AMD EPYC).", "r²SCAN single point at the peak, in VASP (2 atoms): 17 s on 16 vCPUs (AMD EPYC).", "r²SCAN phonons and stiffness of the unstrained crystal, in VASP (32 atoms): 2,375 s on 32 vCPUs (AMD EPYC).", "r²SCAN phonons and stiffness of the strained crystal, in VASP, 3 runs (32 atoms): 2,432 to 5,340 s each on 32 vCPUs (AMD EPYC).", "PBEsol relaxation of the crystal, in VASP (2 atoms): 34 s on 16 vCPUs (AMD EPYC).", "PBEsol relaxations along the path, in VASP (2 atoms): 515 s on 16 vCPUs (AMD EPYC).", "RPBE relaxation of the crystal, in VASP (2 atoms): 53 s on 16 vCPUs (AMD EPYC).", "RPBE relaxations along the path, in VASP (2 atoms): 326 s on 16 vCPUs (AMD EPYC)."]}